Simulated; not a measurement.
{"material": "P6₃/mmc MoSe₂(0001) on Cmcm TlI(010)", "family": "junctions of semiconductors and insulators", "design": {"substrate": "TlI", "film": "MoSe2", "fit": 1}, "method": "One abrupt interface between two stoichiometric slabs in vacuum, at 0 K, with the film strained to the substrate. Indices are on the axes of each space group's standard setting. Each crystal was relaxed beforehand in r²SCAN+rVV10 in VASP. The learned potential PET-MAD ranked its faces and endings, and with D3 chose the arrangement, and but for magnetic metals and some other magnets set the film's thinning and inner displacements and each slab's far face, which DFT holds as they are. r²SCAN+rVV10 in our DFT code (PAW, 480 eV, dipole correction) relaxed up to 6 Å on each side of the interface, and the same atoms of each slab alone, for up to three pairs of endings. The values are those of the pair with the highest work of separation less the cost of its two cuts, which is the potential's less what the bare slabs gain in DFT. Band edges are those of the unstrained bulk crystals in HSE06, plus any spin–orbit shift, lined up by the atoms' potentials in each slab's middle, and followed to the interface along any field there. The spin–orbit shifts of TlI are HSE06's own, on that build. They're how far the whole zone's edges move, against the mean potential, when the coupling is turned on. The spin–orbit shifts of MoSe₂ are from r²SCAN in VASP.", "check_against_measurements": {"summary": "The valence offsets were compared with published measurements on 103 pairs, whatever face was measured, and the conduction offsets on 40, many of them derived from measured gaps. They were 0.91 and 0.93 eV off (root mean square). Half of the valence offsets were within 0.38 eV, but 19 missed by over 1 eV, and the worst by 3.9 eV. Sorted afterwards, those with a face that is said to be made neutral by a partly filled plane, or with a warning of a field, did no better than predicting no change, and those with a gap of over 6 eV were about 1.2 eV off. The work and the dipole are unchecked. About a fifth of the library was added after this comparison: most of its magnets, ordered alloys and semimetals, every crystal of over 24 atoms, and those with Pr, Nd or a noble gas.", "properties": {"valence offset": {"bar": "missed, with a mean error in a change of 0.92 eV, against a bar of 0.35 and 1.76 for predicting no change", "least_change_taken_as_resolved": "0.95 eV"}, "conduction offset": {"bar": "missed, with a mean error in a change of 0.70 eV, against a bar of 0.35 and 1.42 for predicting no change", "least_change_taken_as_resolved": "0.95 eV"}}}, "known_limit": "Our DFT code often warns that a k-mesh, which is shifted off Γ, lacks the crystal's symmetry. For 107 bulk crystals with that warning, the HSE06 gaps were within 0.1 eV of VASP's. Its effect on the slabs is untested.", "warnings": ["Nothing tests how far the two crystals would react in time, or whether this interface could be grown. Other faces, endings or oxygen contents can give very different values."], "caution": "Some of these results are doubtful; see the notes after them.", "substrate": {"formula": "TlI", "space_group": "Cmcm", "lattice_lengths_A": [4.593, 12.852, 5.215], "face": "(010)", "cells_in_the_ending": 1, "outer_planes_before_relaxing": "Tl, I at 0.4 Å", "on_the_relaxed_bare_face": "each element's outermost atom lies at a depth of 0.0 Å for Tl and 0.2 Å for I", "hse06_gap_eV": 2.14, "r2scan_rvv10_gap_without_spin_orbit_coupling_eV": 2.4, "spin_orbit_coupling_included": true, "bare_ionisation_energy_eV": 5.34, "bare_electron_affinity_eV": 3.2}, "film": {"formula": "MoSe2", "space_group": "P6_3/mmc", "lattice_lengths_A": [3.31, 3.31, 13.126], "face": "(0001)", "cells_in_the_ending": 1, "outer_planes_before_relaxing": "Se, Mo at 1.7 Å", "on_the_relaxed_bare_face": "each element's outermost atom lies at a depth of 0.0 Å for Se and 1.6 Å for Mo", "note": "The lattice lengths are the unstrained crystal's, and the bare levels the strained film's.", "hse06_gap_eV": 1.39, "r2scan_rvv10_gap_without_spin_orbit_coupling_eV": 1.0, "spin_orbit_coupling_included": true, "bare_ionisation_energy_eV": 5.4, "bare_electron_affinity_eV": 4.01}, "fit": "10 cells of MoSe₂(0001) on 4 of TlI(010), with [1-210] along [10-1], in 95.8 Å² and 168 atoms; the film is strained by +5.0% and −3.8% in the plane and +0.4% along its normal", "values": {"valence_offset_eV": -0.05, "conduction_offset_eV": -0.8, "work_of_separation_J_per_m2": 0.31, "shortest_distance_across_A": 3.53, "interface_dipole_eV": 0.01, "alignment": "between types I and II, as the two valence edges are nearly level"}, "standard_errors": {}, "definitions": {"valence_offset_eV": "The film's valence edge less the substrate's.", "conduction_offset_eV": "The film's conduction edge less the substrate's.", "work_of_separation_J_per_m2": "The energy to part the interface into two relaxed slabs, with the film still strained.", "shortest_distance_across_A": "The shortest distance between an atom of the substrate and one of the film.", "interface_dipole_eV": "How far joining raises the film's levels against the substrate's, from where a common vacuum level puts them."}, "search": ["the learned potential PET-MAD, with D3's dispersion, relaxed 32 placings, and has a work of separation of 0.30 J/m² for this one", "TlI ends, before relaxing and in one cell of its face, in Tl, I at 0.4 Å", "MoSe₂ ends, before relaxing and in one cell of its face, in Se, Mo at 1.7 Å"], "other_endings": [], "bonding": "shortest distance across 3.53 Å (Se–Tl, the film's atom first); contacts within 1.17 times their covalent radii and 0.7 Å of both atoms' shortest: none", "structure": {"cell_A": [[4.593, 5.215, 0.0], [-9.185, 10.43, 0.0], [0.0, 0.0, 57.6]], "symbols": "Tl I I Tl Tl I I Tl Tl I I Tl Tl I I Tl Tl I I Tl Tl I I Tl Tl I I Tl Tl I I Tl Tl I I Tl Tl I I Tl Tl I I Tl Tl I I Tl Se Mo Se Se Mo Se Se Mo Se Se Mo Se Se Mo Se Se Mo Se Se Mo Se Se Mo Se Se Mo Se Se Mo Se Se Mo Se Se Mo Se Se Mo Se Se Mo Se Se Mo Se Se Mo Se Se Mo Se Se Mo Se Se Mo Se Se Mo Se Se Mo Se Se Mo Se Se Mo Se Se Mo Se Se Mo Se Se Mo Se Se Mo Se Se Mo Se Se Mo Se Se Mo Se Se Mo Se Se Mo Se Se Mo Se Se Mo Se Se Mo Se Se Mo Se Se Mo Se Se Mo Se Se Mo Se Se Mo Se", "substrate_atoms": 48, "positions_from_the_learned_potential_A": [[-2.3, 9.11, 7.29], [-0.01, 6.52, 7.65], [-2.29, 9.13, 10.6], [0.0, 6.52, 10.96], [-0.0, 9.13, 13.7], [-2.3, 6.52, 14.1], [-4.59, 9.13, 17.02], [-2.3, 6.52, 17.42], [-2.31, 9.08, 20.15], [0.08, 6.56, 20.49], [-2.36, 8.95, 23.45], [0.17, 6.62, 23.81], [-6.89, 9.11, 7.29], [-4.6, 6.52, 7.65], [-6.88, 9.13, 10.6], [-4.59, 6.52, 10.96], [-4.59, 9.13, 13.7], [-2.3, 11.73, 14.1], [-4.59, 14.34, 17.02], [-2.3, 11.73, 17.42], [-6.9, 9.15, 20.18], [-4.64, 6.5, 20.48], [-6.91, 9.22, 23.48], [-4.75, 6.48, 23.8], [2.29, 3.9, 7.29], [-4.6, 11.73, 7.65], [2.3, 3.92, 10.6], [-4.59, 11.74, 10.96], [-4.59, 14.34, 13.7], [-6.89, 11.73, 14.1], [0.0, 3.91, 17.02], [-6.89, 11.73, 17.42], [2.3, 3.87, 20.21], [-4.57, 11.72, 20.52], [2.29, 3.77, 23.52], [-4.52, 11.69, 23.85], [-2.3, 3.9, 7.29], [-0.01, 1.3, 7.65], [-2.29, 3.92, 10.6], [0.0, 1.31, 10.96], [-0.0, 3.91, 13.7], [2.3, 6.52, 14.1], [0.0, 9.13, 17.02], [2.3, 6.52, 17.42], [-2.25, 3.97, 20.18], [-0.03, 1.3, 20.53], [-2.2, 4.15, 23.48], [-0.09, 1.29, 23.86], [-2.41, 5.25, 50.31], [-3.82, 6.49, 48.66], [-2.41, 5.25, 47.02], [-3.8, 6.47, 43.67], [-2.4, 5.23, 42.02], [-3.8, 6.47, 40.36], [-2.41, 5.24, 37.08], [-3.81, 6.48, 35.43], [-2.41, 5.24, 33.78], [-3.78, 6.48, 30.47], [-2.38, 5.22, 28.84], [-3.77, 6.46, 27.18], [-7.46, 12.03, 50.31], [0.32, 2.84, 48.66], [-7.47, 12.03, 47.02], [0.33, 2.82, 43.67], [-7.45, 12.01, 42.02], [0.34, 2.82, 40.36], [-7.46, 12.02, 37.08], [0.33, 2.83, 35.43], [-7.46, 12.02, 33.78], [0.36, 2.82, 30.47], [-7.43, 12.01, 28.81], [0.34, 2.83, 27.18], [-1.49, 2.12, 50.31], [-2.9, 3.36, 48.66], [-1.5, 2.12, 47.02], [-2.88, 3.34, 43.67], [-1.48, 2.1, 42.02], [-2.88, 3.34, 40.36], [-1.49, 2.11, 37.08], [-2.89, 3.35, 35.43], [-1.49, 2.11, 33.78], [-2.86, 3.34, 30.49], [-1.46, 2.1, 28.84], [-2.87, 3.34, 27.19], [-0.12, 7.85, 50.31], [-1.52, 9.09, 48.66], [-0.12, 7.85, 47.02], [-1.5, 9.08, 43.67], [-0.1, 7.84, 42.02], [-1.5, 9.08, 40.36], [-0.11, 7.85, 37.08], [-1.51, 9.09, 35.43], [-0.11, 7.85, 33.78], [-1.49, 9.09, 30.47], [-0.08, 7.83, 28.85], [-1.47, 9.07, 27.18], [-6.54, 8.9, 50.31], [-7.95, 10.14, 48.66], [-6.55, 8.9, 47.02], [-7.93, 10.12, 43.67], [-6.53, 8.88, 42.02], [-7.93, 10.12, 40.36], [-6.54, 8.89, 37.08], [-7.94, 10.13, 35.43], [-6.54, 8.89, 33.78], [-7.91, 10.12, 30.45], [-6.51, 8.88, 28.8], [-7.92, 10.13, 27.16], [-5.17, 14.63, 50.31], [2.61, 5.44, 48.66], [-5.17, 14.63, 47.02], [2.63, 5.43, 43.67], [-5.15, 14.62, 42.02], [2.63, 5.43, 40.36], [-5.16, 14.63, 37.08], [2.62, 5.44, 35.43], [-5.16, 14.63, 33.78], [2.65, 5.42, 30.47], [-5.14, 14.62, 28.81], [2.64, 5.44, 27.18], [0.8, 4.73, 50.31], [-0.6, 5.96, 48.66], [0.8, 4.72, 47.02], [-0.58, 5.95, 43.67], [0.82, 4.71, 42.02], [-0.58, 5.95, 40.36], [0.81, 4.72, 37.08], [-0.59, 5.96, 35.43], [0.81, 4.72, 33.78], [-0.56, 5.94, 30.49], [0.84, 4.71, 28.83], [-0.57, 5.95, 27.2], [-1.03, 10.98, 50.31], [-2.44, 12.22, 48.66], [-1.04, 10.98, 47.02], [-2.42, 12.21, 43.67], [-1.02, 10.97, 42.02], [-2.42, 12.21, 40.36], [-1.03, 10.98, 37.08], [-2.43, 12.22, 35.43], [-1.03, 10.98, 33.78], [-2.4, 12.21, 30.45], [-1.0, 10.97, 28.82], [-2.39, 12.2, 27.15], [-4.25, 11.51, 50.31], [-5.65, 12.74, 48.66], [-4.25, 11.5, 47.02], [-5.64, 12.73, 43.67], [-4.24, 11.49, 42.02], [-5.64, 12.73, 40.36], [-4.24, 11.5, 37.08], [-5.65, 12.74, 35.43], [-4.24, 11.5, 33.78], [-5.61, 12.72, 30.45], [-4.21, 11.49, 28.8], [-5.62, 12.73, 27.16], [-3.33, 8.38, 50.31], [-4.73, 9.62, 48.66], [-3.33, 8.38, 47.02], [-4.72, 9.6, 43.67], [-3.32, 8.36, 42.02], [-4.72, 9.6, 40.36], [-3.33, 8.37, 37.08], [-4.73, 9.61, 35.43], [-3.33, 8.37, 33.78], [-4.7, 9.6, 30.45], [-3.29, 8.36, 28.82], [-4.69, 9.59, 27.15]], "relaxed_positions_A": [[-2.3, 9.11, 7.29], [-0.01, 6.52, 7.65], [-2.29, 9.13, 10.6], [0.0, 6.52, 10.96], [0.0, 9.13, 13.7], [-2.3, 6.52, 14.1], [-4.59, 9.13, 17.02], [-2.3, 6.52, 17.42], [-2.33, 9.09, 20.18], [0.07, 6.57, 20.49], [-2.4, 8.96, 23.5], [0.16, 6.65, 23.78], [-6.89, 9.11, 7.29], [-4.6, 6.52, 7.65], [-6.88, 9.13, 10.6], [-4.59, 6.52, 10.96], [-4.59, 9.13, 13.7], [-2.3, 11.73, 14.1], [-4.59, 14.34, 17.02], [-2.3, 11.73, 17.42], [-6.89, 9.14, 20.21], [-4.63, 6.48, 20.47], [-6.9, 9.17, 23.55], [-4.74, 6.44, 23.77], [2.29, 3.9, 7.29], [-4.6, 11.73, 7.65], [2.3, 3.92, 10.6], [-4.59, 11.74, 10.96], [-4.59, 14.34, 13.7], [-6.89, 11.73, 14.1], [0.0, 3.91, 17.02], [-6.89, 11.73, 17.42], [2.29, 3.88, 20.24], [-4.58, 11.73, 20.53], [2.27, 3.8, 23.59], [-4.55, 11.7, 23.85], [-2.3, 3.9, 7.29], [-0.01, 1.3, 7.65], [-2.29, 3.92, 10.6], [0.0, 1.31, 10.96], [0.0, 3.91, 13.7], [2.3, 6.52, 14.1], [0.0, 9.13, 17.02], [2.3, 6.52, 17.42], [-2.24, 3.97, 20.21], [-0.02, 1.29, 20.54], [-2.16, 4.13, 23.54], [-0.06, 1.27, 23.84], [-2.3, 5.17, 50.15], [-3.71, 6.41, 48.5], [-2.31, 5.17, 46.86], [-3.69, 6.39, 43.52], [-2.29, 5.15, 41.86], [-3.69, 6.39, 40.21], [-2.3, 5.16, 36.93], [-3.7, 6.4, 35.28], [-2.3, 5.16, 33.62], [-3.79, 6.48, 30.46], [-2.38, 5.23, 28.83], [-3.77, 6.47, 27.17], [-7.36, 11.95, 50.15], [0.43, 2.76, 48.5], [-7.36, 11.95, 46.86], [0.44, 2.74, 43.52], [-7.34, 11.93, 41.86], [0.44, 2.74, 40.21], [-7.35, 11.94, 36.93], [0.43, 2.75, 35.28], [-7.35, 11.94, 33.62], [0.36, 2.82, 30.46], [-7.43, 12.02, 28.8], [0.34, 2.83, 27.16], [-1.38, 2.04, 50.15], [-2.79, 3.28, 48.5], [-1.39, 2.04, 46.86], [-2.77, 3.26, 43.52], [-1.37, 2.02, 41.86], [-2.77, 3.26, 40.21], [-1.38, 2.03, 36.93], [-2.78, 3.27, 35.28], [-1.38, 2.03, 33.62], [-2.87, 3.34, 30.48], [-1.46, 2.11, 28.83], [-2.87, 3.34, 27.19], [-0.01, 7.78, 50.15], [-1.41, 9.02, 48.5], [-0.01, 7.78, 46.86], [-1.39, 9.0, 43.52], [0.01, 7.76, 41.86], [-1.39, 9.0, 40.21], [-0.0, 7.77, 36.93], [-1.4, 9.01, 35.28], [-0.0, 7.77, 33.62], [-1.5, 9.09, 30.47], [-0.09, 7.84, 28.84], [-1.47, 9.08, 27.17], [-6.44, 8.82, 50.15], [-7.84, 10.06, 48.5], [-6.44, 8.82, 46.86], [-7.82, 10.04, 43.52], [-6.42, 8.8, 41.86], [-7.82, 10.04, 40.21], [-6.43, 8.81, 36.93], [-7.83, 10.05, 35.28], [-6.43, 8.81, 33.62], [-7.91, 10.12, 30.44], [-6.51, 8.89, 28.78], [-7.93, 10.13, 27.15], [-5.06, 14.56, 50.15], [2.72, 5.36, 48.5], [-5.06, 14.55, 46.86], [2.74, 5.35, 43.52], [-5.05, 14.54, 41.86], [2.74, 5.35, 40.21], [-5.05, 14.55, 36.93], [2.73, 5.36, 35.28], [-5.05, 14.55, 33.62], [2.65, 5.42, 30.46], [-5.14, 14.63, 28.8], [2.64, 5.45, 27.17], [0.91, 4.65, 50.15], [-0.49, 5.89, 48.5], [0.91, 4.65, 46.86], [-0.48, 5.87, 43.52], [0.92, 4.63, 41.86], [-0.48, 5.87, 40.21], [0.92, 4.64, 36.93], [-0.49, 5.88, 35.28], [0.92, 4.64, 33.62], [-0.57, 5.95, 30.47], [0.84, 4.71, 28.82], [-0.57, 5.95, 27.18], [-0.93, 10.91, 50.15], [-2.33, 12.14, 48.5], [-0.93, 10.9, 46.86], [-2.31, 12.13, 43.52], [-0.91, 10.89, 41.86], [-2.31, 12.13, 40.21], [-0.92, 10.9, 36.93], [-2.32, 12.14, 35.28], [-0.92, 10.9, 33.62], [-2.41, 12.22, 30.44], [-1.0, 10.97, 28.81], [-2.4, 12.2, 27.14], [-4.14, 11.43, 50.15], [-5.54, 12.67, 48.5], [-4.14, 11.43, 46.86], [-5.53, 12.65, 43.52], [-4.13, 11.41, 41.86], [-5.53, 12.65, 40.21], [-4.14, 11.42, 36.93], [-5.54, 12.66, 35.28], [-4.14, 11.42, 33.62], [-5.62, 12.73, 30.44], [-4.22, 11.49, 28.79], [-5.62, 12.74, 27.15], [-3.22, 8.3, 50.15], [-4.63, 9.54, 48.5], [-3.22, 8.3, 46.86], [-4.61, 9.52, 43.52], [-3.21, 8.28, 41.86], [-4.61, 9.52, 40.21], [-3.22, 8.29, 36.93], [-4.62, 9.53, 35.28], [-3.22, 8.29, 33.62], [-4.71, 9.61, 30.44], [-3.29, 8.37, 28.8], [-4.69, 9.6, 27.14]], "largest_force_eV_per_A": 0.035}, "notes_on_the_results": {"warnings": ["The comparison with measurements had no search of the whole zone, and took every spin–orbit shift from r²SCAN, so it doesn't test how the edges of TlI are found here."]}, "run_times": ["structure search with the learned potential PET-MAD and D3 (168 atoms): 149 s on 16 vCPUs (Intel Xeon).", "r²SCAN+rVV10 potentials and edges of a bulk crystal in our DFT code, 2 runs (4 to 6 atoms): 5 to 6 s each on 16 vCPUs (AMD EPYC).", "HSE06 band edges of a bulk crystal in our DFT code, 2 runs (4 to 6 atoms): 9 to 13 s each on 16 vCPUs (AMD EPYC).", "r²SCAN+rVV10 relaxation of a slab in our DFT code, 3 runs (48 to 168 atoms): 73 to 311 s each on 16 vCPUs (AMD EPYC, Intel Xeon).", "r²SCAN+rVV10 single point of a slab in our DFT code, 3 runs (48 to 168 atoms): 44 to 469 s each on 16 vCPUs (AMD EPYC, Intel Xeon).", "HSE06 band edges of TlI, at listed points and over the zone, in our DFT code (4 atoms): 14 s on 16 vCPUs (Intel Xeon).", "HSE06 band edges of TlI over the zone, without and with spin–orbit coupling, each started from r²SCAN, in our DFT code (4 atoms): 87 s on 16 vCPUs (Intel Xeon).", "HSE06 band edges of MoSe₂, at listed points and over the zone, in our DFT code (6 atoms): 13 s on 16 vCPUs (AMD EPYC)."]}